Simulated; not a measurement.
{"material": "P2₁/m Nb₂Se₃(10-1) on Pbcn Rh₂O₃(001)", "family": "metals on semiconductors and insulators", "design": {"substrate": "Rh2O3", "film": "Nb2Se3", "fit": 1}, "method": "One abrupt interface between two stoichiometric slabs in vacuum, at 0 K, with the film strained to the substrate. Indices are on the axes of each space group's standard setting. Each crystal was relaxed beforehand in r²SCAN+rVV10 in VASP. The learned potential PET-MAD ranked its faces and endings, and with D3 chose the arrangement, and but for magnetic metals and some other magnets set the film's thinning and inner displacements and each slab's far face, which DFT holds as they are. r²SCAN+rVV10 in our DFT code (PAW, 480 eV, dipole correction) relaxed up to 6 Å on each side of the interface, and the same atoms of each slab alone, for up to three pairs of endings. The values are those of the pair with the highest work of separation less the cost of its two cuts, which is the potential's less what the bare slabs gain in DFT. Band edges are those of the unstrained bulk crystals in HSE06, plus any spin–orbit shift from r²SCAN in VASP, lined up by the atoms' potentials in each slab's middle, and followed to the interface along any field there.", "check_against_measurements": {"summary": "The barriers were compared with published measurements on 249 pairs, whatever face was measured and with a pair's two barriers related by its measured gap, and were 0.45 eV off for electrons and 0.53 for holes (root mean square), with the largest misses on wide gaps. Their differences between two substrates under one metal beat predicting none, though for electrons only narrowly without the gaps of over 5 eV, but those between two metals on one substrate didn't: they were 0.44 eV off against 0.38, though 70% of those measured at 0.2 eV or more had the right sign. The works were compared with those of 62 pairs, mostly from liquid drops on ceramics or glass and then raised by 28% (the median by which the solid metals' calculated surface energies exceed their liquids' measured surface tensions), and were 0.76 J/m² too high on average, most of all on nitrides, SiC and diamond, and their differences were worse than predicting none (1.04 against 0.54 J/m²). The dipole is unchecked. Where two metals' barriers were calculated to differ by 0.65 eV or more, the measured difference was typically a third of that, so a ranking of metals is the calculation's, and may not hold in real contacts. The 25 electron barriers that were calculated at 0.6 eV or less, with 1.5 eV or more for holes, were 0.5 eV too low on average. About a fifth of the library was added after this comparison: most of its magnets, ordered alloys and semimetals, every crystal of over 24 atoms, and those with Pr, Nd or a noble gas. Eleven electron barriers with those metals, seven of them Cr's, were then 0.77 eV off, or 0.43 without Cr on BN, which was 2.2 eV too low. Three more were stopped unfinished.", "properties": {"electron barrier": {"bar": "missed, with an error in a change of substrate of 0.63 eV, against a bar of 0.40 and 1.31 for predicting no change", "least_change_taken_as_resolved": "0.65 eV"}, "hole barrier": {"bar": "missed, with an error in a change of substrate of 0.80 eV, against a bar of 0.40 and 1.71 for predicting no change", "least_change_taken_as_resolved": "0.8 eV"}}, "failed": {"a barrier's change between two metals on one substrate": "an error of 0.44 eV, against a bar of 0.40 and 0.38 for predicting no change", "work of separation": "an error in a change of 1.04 J/m², against a bar of 0.45 and 0.54 for predicting no change"}}, "known_limit": "Against measurements of liquid metals on crystals with a gap, this method's works of separation did worse than predicting no change. They are those of ideal, clean faces, and can be many times the measured ones, above all on diamond, SiC and nitrides.", "warnings": ["Nothing tests how far the two crystals would react in time, or whether this interface could be grown. Other faces, endings or oxygen contents can give very different values."], "caution": "Some of these results are doubtful; see the notes after them.", "substrate": {"formula": "Rh2O3", "space_group": "Pbcn", "lattice_lengths_A": [7.244, 5.177, 5.38], "face": "(001)", "cells_in_the_ending": 1, "outer_planes_before_relaxing": "O, O₂ at 0.7 Å, Rh₂ at 1.2 Å, Rh₂ at 1.5 Å (the cut goes through a plane of O₂, and leaves it partly filled, with O)", "on_the_relaxed_bare_face": "each element's outermost atom lies at a depth of 0.0 Å for O and 1.0 Å for Rh", "hse06_gap_eV": 2.56, "r2scan_rvv10_gap_without_spin_orbit_coupling_eV": 0.99, "spin_orbit_coupling_included": true, "bare_ionisation_energy_eV": 7.44, "bare_electron_affinity_eV": 4.88}, "film": {"formula": "Nb2Se3", "space_group": "P2_1/m", "lattice_lengths_A": [6.554, 3.453, 9.237], "face": "(10-1)", "cells_in_the_ending": 1, "outer_planes_before_relaxing": "Se₂, NbSe at 0.6 Å, Nb₂ at 1.8 Å, NbSe at 3.1 Å", "on_the_relaxed_bare_face": "each element's outermost atom lies at a depth of 0.0 Å for Se and 1.0 Å for Nb", "note": "The lattice lengths are the unstrained crystal's, and the bare levels the strained film's.", "bare_work_function_eV": 4.84}, "fit": "2 cells of Nb₂Se₃(10-1) on 2 of Rh₂O₃(001), with [010] along [100], in 75.0 Å² and 220 atoms; the film is strained by +4.9% and +3.9% in the plane and −2.6% along its normal", "values": {"electron_barrier_eV": 0.91, "hole_barrier_eV": 1.65, "work_of_separation_J_per_m2": 1.29, "shortest_distance_across_A": 1.97, "interface_dipole_eV": -0.95}, "standard_errors": {}, "definitions": {"electron_barrier_eV": "The substrate's conduction edge less the Fermi level.", "hole_barrier_eV": "The Fermi level less the substrate's valence edge.", "work_of_separation_J_per_m2": "The energy to part the interface into two relaxed slabs, with the film still strained.", "shortest_distance_across_A": "The shortest distance between an atom of the substrate and one of the film.", "interface_dipole_eV": "How far joining raises the film's levels against the substrate's, from where a common vacuum level puts them."}, "search": ["the learned potential PET-MAD, with D3's dispersion, relaxed 32 placings, and has a work of separation of 1.30 J/m² for this one", "Rh₂O₃ ends, before relaxing and in one cell of its face, in O, O₂ at 0.7 Å, Rh₂ at 1.2 Å, Rh₂ at 1.5 Å (the cut goes through a plane of O₂, and leaves it partly filled, with O)", "Nb₂Se₃ ends, before relaxing and in one cell of its face, in Se₂, NbSe at 0.6 Å, Nb₂ at 1.8 Å, NbSe at 3.1 Å"], "other_endings": [], "bonding": "shortest distance across 1.97 Å (Nb–O, the film's atom first); contacts within 1.17 times their covalent radii and 0.7 Å of both atoms' shortest: Nb–O 4.0 per nm² at 1.97–2.13 Å, Se–Rh 6.7 per nm² at 2.52–2.99 Å, Nb–Rh 2.7 per nm² at 2.69–3.31 Å", "structure": {"cell_A": [[0.0, 7.244, 0.0], [-10.354, 0.0, 0.0], [0.0, 0.0, 48.0]], "symbols": "O O O Rh Rh Rh Rh O O O O O O Rh Rh Rh Rh O O O O O O Rh Rh Rh Rh O O O O O O Rh Rh Rh Rh O O O O O O Rh Rh Rh Rh O O O O O O Rh Rh Rh Rh O O O O O O Rh Rh Rh Rh O O O O O O Rh Rh Rh Rh O O O O O O Rh Rh Rh Rh O O O O O O Rh Rh Rh Rh O O O O O O Rh Rh Rh Rh O O O O O O Rh Rh Rh Rh O O O O O O Rh Rh Rh Rh O O O O O O Rh Rh Rh Rh O O O O O O Rh Rh Rh Rh O O O O O O Rh Rh Rh Rh O O O O O O Rh Rh Rh Rh O O O O O O Rh Rh Rh Rh O O O Se Se Se Nb Nb Nb Nb Se Se Se Se Se Se Nb Nb Nb Nb Se Se Se Se Se Se Nb Nb Nb Nb Se Se Se Se Se Se Nb Nb Nb Nb Se Se Se", "substrate_atoms": 180, "positions_from_the_learned_potential_A": [[-4.88, 3.9, 6.79], [-2.09, 2.56, 7.41], [-4.65, 1.12, 7.45], [-3.83, 6.56, 7.92], [-1.29, 4.37, 7.81], [-1.32, 0.84, 8.09], [-3.9, 2.89, 8.09], [-3.15, 4.76, 8.62], [-0.59, 6.18, 8.53], [-2.81, 0.09, 9.32], [-0.28, 3.62, 9.33], [-0.55, 1.1, 10.1], [-3.15, 2.53, 10.08], [-3.88, 4.39, 10.5], [-1.29, 6.49, 10.48], [-1.31, 2.85, 10.84], [-3.88, 0.79, 10.84], [-4.62, 6.15, 11.27], [-2.04, 4.72, 11.27], [-2.33, 7.24, 12.02], [-4.92, 3.62, 12.02], [-2.04, 2.53, 12.75], [-4.63, 1.1, 12.75], [-3.88, 6.47, 13.19], [-1.3, 4.4, 13.19], [-1.29, 0.77, 13.52], [-3.88, 2.85, 13.52], [-3.14, 4.72, 13.97], [-0.55, 6.15, 13.97], [-2.85, 0.0, 14.7], [-0.26, 3.62, 14.7], [-0.55, 1.1, 15.44], [-3.14, 2.53, 15.44], [-3.88, 4.4, 15.88], [-1.29, 6.47, 15.88], [-1.3, 2.85, 16.21], [-3.88, 0.77, 16.21], [-4.63, 6.15, 16.66], [-2.04, 4.72, 16.66], [-2.33, 0.0, 17.39], [-4.92, 3.62, 17.39], [-2.04, 2.53, 18.13], [-4.63, 1.1, 18.13], [-3.88, 6.47, 18.57], [-1.3, 4.4, 18.57], [-1.29, 0.77, 18.9], [-3.88, 2.85, 18.9], [-3.14, 4.72, 19.35], [-0.55, 6.15, 19.35], [-2.85, 0.0, 20.08], [-0.26, 3.62, 20.08], [-0.55, 1.1, 20.82], [-3.14, 2.53, 20.82], [-3.88, 4.4, 21.26], [-1.29, 6.47, 21.26], [-1.3, 2.85, 21.59], [-3.88, 0.77, 21.59], [-4.63, 6.15, 22.04], [-2.04, 4.72, 22.04], [-2.33, 0.0, 22.77], [-4.92, 3.62, 22.77], [-2.04, 2.53, 23.51], [-4.63, 1.1, 23.51], [-3.88, 6.47, 23.95], [-1.3, 4.4, 23.95], [-1.29, 0.77, 24.28], [-3.88, 2.85, 24.28], [-3.14, 4.72, 24.73], [-0.55, 6.15, 24.73], [-2.84, 7.22, 25.47], [-0.25, 3.63, 25.45], [-0.55, 1.08, 26.2], [-3.13, 2.5, 26.2], [-3.87, 4.38, 26.62], [-1.27, 6.45, 26.64], [-1.28, 2.82, 26.94], [-3.89, 0.71, 27.0], [-4.65, 6.12, 27.33], [-2.01, 4.69, 27.4], [-2.38, 7.12, 28.14], [-4.89, 3.6, 28.12], [-2.02, 2.45, 28.79], [-4.6, 1.03, 28.98], [-3.83, 6.51, 29.58], [-1.29, 4.33, 29.28], [-1.39, 0.68, 29.57], [-3.83, 2.78, 29.61], [-3.13, 4.61, 30.13], [-0.58, 6.12, 29.94], [-0.31, 3.54, 30.85], [-10.06, 3.9, 6.79], [-7.26, 2.56, 7.41], [-9.82, 1.12, 7.45], [-9.01, 6.56, 7.92], [-6.46, 4.37, 7.81], [-6.5, 0.84, 8.09], [-9.08, 2.89, 8.09], [-8.32, 4.76, 8.62], [-5.77, 6.18, 8.53], [-7.99, 0.09, 9.32], [-5.46, 3.62, 9.33], [-5.73, 1.1, 10.1], [-8.33, 2.53, 10.08], [-9.06, 4.39, 10.5], [-6.46, 6.49, 10.48], [-6.49, 2.85, 10.84], [-9.06, 0.79, 10.84], [-9.8, 6.15, 11.27], [-7.22, 4.72, 11.27], [-7.5, 7.24, 12.02], [-10.1, 3.62, 12.02], [-7.22, 2.53, 12.75], [-9.8, 1.1, 12.75], [-9.06, 6.47, 13.19], [-6.47, 4.4, 13.19], [-6.47, 0.77, 13.52], [-9.06, 2.85, 13.52], [-8.31, 4.72, 13.97], [-5.73, 6.15, 13.97], [-8.03, 0.0, 14.7], [-5.44, 3.62, 14.7], [-5.73, 1.1, 15.44], [-8.31, 2.53, 15.44], [-9.06, 4.4, 15.88], [-6.47, 6.47, 15.88], [-6.47, 2.85, 16.21], [-9.06, 0.77, 16.21], [-9.8, 6.15, 16.66], [-7.22, 4.72, 16.66], [-7.5, 0.0, 17.39], [-10.09, 3.62, 17.39], [-7.22, 2.53, 18.13], [-9.8, 1.1, 18.13], [-9.06, 6.47, 18.57], [-6.47, 4.4, 18.57], [-6.47, 0.77, 18.9], [-9.06, 2.85, 18.9], [-8.31, 4.72, 19.35], [-5.73, 6.15, 19.35], [-8.03, 0.0, 20.08], [-5.44, 3.62, 20.08], [-5.73, 1.1, 20.82], [-8.31, 2.53, 20.82], [-9.06, 4.4, 21.26], [-6.47, 6.47, 21.26], [-6.47, 2.85, 21.59], [-9.06, 0.77, 21.59], [-9.8, 6.15, 22.04], [-7.22, 4.72, 22.04], [-7.5, 0.0, 22.77], [-10.09, 3.62, 22.77], [-7.22, 2.53, 23.51], [-9.8, 1.1, 23.51], [-9.06, 6.47, 23.95], [-6.47, 4.4, 23.95], [-6.47, 0.77, 24.28], [-9.06, 2.85, 24.28], [-8.31, 4.72, 24.73], [-5.73, 6.15, 24.73], [-8.05, 0.02, 25.47], [-5.43, 3.62, 25.46], [-5.73, 1.09, 26.2], [-8.32, 2.54, 26.21], [-9.04, 4.4, 26.66], [-6.47, 6.48, 26.62], [-6.47, 2.84, 26.97], [-9.06, 0.79, 27.01], [-9.77, 6.17, 27.43], [-7.19, 4.72, 27.39], [-7.51, 7.23, 28.15], [-10.07, 3.61, 28.16], [-7.22, 2.54, 28.9], [-9.79, 1.14, 29.01], [-9.06, 6.52, 29.42], [-6.43, 4.42, 29.27], [-6.51, 0.72, 29.6], [-9.02, 2.97, 29.78], [-8.22, 4.79, 30.01], [-5.73, 6.17, 30.01], [-5.35, 3.5, 30.69], [-9.75, 6.88, 41.06], [-2.87, 1.46, 41.21], [-6.02, 6.89, 40.8], [-7.83, 1.46, 40.33], [-0.89, 1.45, 39.62], [-3.42, 6.89, 39.45], [-6.8, 6.88, 38.3], [-8.67, 1.45, 38.01], [-1.43, 6.88, 37.89], [-4.74, 1.45, 37.73], [-6.9, 6.83, 35.62], [-10.21, 1.74, 34.92], [-2.81, 6.97, 35.07], [-4.9, 1.23, 34.94], [-7.95, 1.14, 33.83], [-0.27, 6.84, 33.75], [-3.85, 6.9, 32.71], [-5.64, 1.49, 32.51], [-8.84, 6.94, 31.93], [-2.32, 1.67, 31.76], [-9.75, 3.26, 41.06], [-2.87, 5.08, 41.21], [-6.02, 3.27, 40.8], [-7.83, 5.08, 40.33], [-0.89, 5.07, 39.62], [-3.42, 3.27, 39.45], [-6.8, 3.26, 38.3], [-8.67, 5.07, 38.01], [-1.43, 3.26, 37.89], [-4.74, 5.07, 37.73], [-6.77, 3.25, 35.45], [-10.24, 4.83, 35.13], [-3.18, 3.31, 34.6], [-4.79, 5.34, 34.94], [-8.14, 5.35, 33.8], [-0.61, 3.41, 32.81], [-3.92, 3.91, 32.04], [-5.84, 5.38, 32.64], [-8.43, 3.16, 32.29], [-1.77, 5.54, 32.19]], "relaxed_positions_A": [[-4.88, 3.9, 6.79], [-2.09, 2.56, 7.41], [-4.65, 1.12, 7.45], [-3.83, 6.56, 7.92], [-1.29, 4.37, 7.81], [-1.32, 0.84, 8.09], [-3.9, 2.89, 8.09], [-3.15, 4.76, 8.62], [-0.59, 6.18, 8.53], [-2.81, 0.09, 9.32], [-0.28, 3.62, 9.33], [-0.55, 1.1, 10.1], [-3.15, 2.53, 10.08], [-3.88, 4.39, 10.5], [-1.29, 6.49, 10.48], [-1.31, 2.85, 10.84], [-3.88, 0.79, 10.84], [-4.62, 6.15, 11.27], [-2.04, 4.72, 11.27], [-2.33, 7.24, 12.02], [-4.92, 3.62, 12.02], [-2.04, 2.53, 12.75], [-4.63, 1.1, 12.75], [-3.88, 6.47, 13.19], [-1.3, 4.4, 13.19], [-1.29, 0.77, 13.52], [-3.88, 2.85, 13.52], [-3.14, 4.72, 13.97], [-0.55, 6.15, 13.97], [-2.85, 0.0, 14.7], [-0.26, 3.62, 14.7], [-0.55, 1.1, 15.44], [-3.14, 2.53, 15.44], [-3.88, 4.4, 15.88], [-1.29, 6.47, 15.88], [-1.3, 2.85, 16.21], [-3.88, 0.77, 16.21], [-4.63, 6.15, 16.66], [-2.04, 4.72, 16.66], [-2.33, 0.0, 17.39], [-4.92, 3.62, 17.39], [-2.04, 2.53, 18.13], [-4.63, 1.1, 18.13], [-3.88, 6.47, 18.57], [-1.3, 4.4, 18.57], [-1.29, 0.77, 18.9], [-3.88, 2.85, 18.9], [-3.14, 4.72, 19.35], [-0.55, 6.15, 19.35], [-2.85, 0.0, 20.08], [-0.26, 3.62, 20.08], [-0.55, 1.1, 20.82], [-3.14, 2.53, 20.82], [-3.88, 4.4, 21.26], [-1.29, 6.47, 21.26], [-1.3, 2.85, 21.59], [-3.88, 0.77, 21.59], [-4.63, 6.15, 22.04], [-2.04, 4.72, 22.04], [-2.33, 0.0, 22.77], [-4.92, 3.62, 22.77], [-2.04, 2.53, 23.51], [-4.63, 1.1, 23.51], [-3.88, 6.47, 23.95], [-1.3, 4.4, 23.95], [-1.29, 0.77, 24.28], [-3.88, 2.85, 24.28], [-3.14, 4.72, 24.73], [-0.55, 6.15, 24.73], [-2.85, 7.22, 25.46], [-0.25, 3.62, 25.45], [-0.55, 1.08, 26.2], [-3.13, 2.49, 26.19], [-3.88, 4.37, 26.63], [-1.29, 6.43, 26.63], [-1.28, 2.82, 26.94], [-3.9, 0.71, 26.97], [-4.66, 6.11, 27.35], [-2.03, 4.68, 27.39], [-2.37, 7.12, 28.1], [-4.9, 3.61, 28.13], [-2.03, 2.44, 28.79], [-4.62, 1.04, 28.91], [-3.87, 6.47, 29.47], [-1.3, 4.32, 29.29], [-1.44, 0.67, 29.59], [-3.85, 2.75, 29.59], [-3.16, 4.61, 30.12], [-0.59, 6.1, 29.95], [-0.3, 3.56, 30.87], [-10.06, 3.9, 6.79], [-7.26, 2.56, 7.41], [-9.82, 1.12, 7.45], [-9.01, 6.56, 7.92], [-6.46, 4.37, 7.81], [-6.5, 0.84, 8.09], [-9.08, 2.89, 8.09], [-8.32, 4.76, 8.62], [-5.77, 6.18, 8.53], [-7.99, 0.09, 9.32], [-5.46, 3.62, 9.33], [-5.73, 1.1, 10.1], [-8.33, 2.53, 10.08], [-9.06, 4.39, 10.5], [-6.46, 6.49, 10.48], [-6.49, 2.85, 10.84], [-9.06, 0.79, 10.84], [-9.8, 6.15, 11.27], [-7.22, 4.72, 11.27], [-7.5, 7.24, 12.02], [-10.1, 3.62, 12.02], [-7.22, 2.53, 12.75], [-9.8, 1.1, 12.75], [-9.06, 6.47, 13.19], [-6.47, 4.4, 13.19], [-6.47, 0.77, 13.52], [-9.06, 2.85, 13.52], [-8.31, 4.72, 13.97], [-5.73, 6.15, 13.97], [-8.03, 0.0, 14.7], [-5.44, 3.62, 14.7], [-5.73, 1.1, 15.44], [-8.31, 2.53, 15.44], [-9.06, 4.4, 15.88], [-6.47, 6.47, 15.88], [-6.47, 2.85, 16.21], [-9.06, 0.77, 16.21], [-9.8, 6.15, 16.66], [-7.22, 4.72, 16.66], [-7.5, 0.0, 17.39], [-10.09, 3.62, 17.39], [-7.22, 2.53, 18.13], [-9.8, 1.1, 18.13], [-9.06, 6.47, 18.57], [-6.47, 4.4, 18.57], [-6.47, 0.77, 18.9], [-9.06, 2.85, 18.9], [-8.31, 4.72, 19.35], [-5.73, 6.15, 19.35], [-8.03, 0.0, 20.08], [-5.44, 3.62, 20.08], [-5.73, 1.1, 20.82], [-8.31, 2.53, 20.82], [-9.06, 4.4, 21.26], [-6.47, 6.47, 21.26], [-6.47, 2.85, 21.59], [-9.06, 0.77, 21.59], [-9.8, 6.15, 22.04], [-7.22, 4.72, 22.04], [-7.5, 0.0, 22.77], [-10.09, 3.62, 22.77], [-7.22, 2.53, 23.51], [-9.8, 1.1, 23.51], [-9.06, 6.47, 23.95], [-6.47, 4.4, 23.95], [-6.47, 0.77, 24.28], [-9.06, 2.85, 24.28], [-8.31, 4.72, 24.73], [-5.73, 6.15, 24.73], [-8.05, 0.02, 25.48], [-5.44, 3.61, 25.46], [-5.74, 1.1, 26.2], [-8.33, 2.54, 26.21], [-9.06, 4.41, 26.65], [-6.48, 6.47, 26.63], [-6.48, 2.85, 26.97], [-9.07, 0.8, 27.01], [-9.78, 6.17, 27.43], [-7.21, 4.73, 27.4], [-7.51, 7.24, 28.17], [-10.08, 3.61, 28.16], [-7.25, 2.55, 28.9], [-9.84, 1.15, 29.02], [-9.1, 6.51, 29.4], [-6.46, 4.42, 29.28], [-6.5, 0.77, 29.62], [-9.04, 2.99, 29.79], [-8.24, 4.8, 30.03], [-5.75, 6.18, 30.04], [-5.36, 3.47, 30.7], [-9.73, 6.96, 41.05], [-2.85, 1.54, 41.2], [-5.99, 6.97, 40.79], [-7.81, 1.54, 40.33], [-0.87, 1.52, 39.61], [-3.39, 6.97, 39.45], [-6.78, 6.96, 38.3], [-8.64, 1.53, 38.0], [-1.41, 6.96, 37.88], [-4.72, 1.53, 37.73], [-6.87, 6.89, 35.59], [-10.23, 1.75, 34.99], [-2.86, 7.05, 35.1], [-4.89, 1.36, 34.87], [-8.02, 1.17, 33.84], [-0.27, 6.9, 33.69], [-3.83, 6.93, 32.75], [-5.7, 1.39, 32.43], [-8.83, 6.97, 31.91], [-2.23, 1.65, 31.77], [-9.73, 3.34, 41.05], [-2.85, 5.16, 41.2], [-5.99, 3.35, 40.79], [-7.81, 5.16, 40.33], [-0.87, 5.15, 39.61], [-3.39, 3.35, 39.45], [-6.78, 3.34, 38.3], [-8.64, 5.15, 38.0], [-1.41, 3.33, 37.88], [-4.72, 5.15, 37.73], [-6.77, 3.31, 35.42], [-10.22, 4.92, 35.13], [-3.13, 3.37, 34.53], [-4.79, 5.36, 34.92], [-8.11, 5.42, 33.79], [-0.62, 3.42, 32.81], [-3.92, 3.95, 32.0], [-5.82, 5.41, 32.61], [-8.41, 3.16, 32.26], [-1.79, 5.53, 32.21]], "largest_force_eV_per_A": 0.049}, "notes_on_the_results": {"warnings": ["Alone, the slab of Rh₂O₃ has states deep in its gap, as a face that isn't fully reconstructed does. Its bare levels, the dipole and the work may therefore be far from a real surface's, and so may the line-up where the crystals hardly bond.", "In the joined cell, through much of the slab of Nb₂Se₃, some distances between neighbours have changed by about 0.5 Å beyond any strain, so it may no longer have the structure that is named."]}, "run_times": ["structure search with the learned potential PET-MAD and D3 (220 atoms): 581 s on 16 vCPUs (AMD EPYC).", "r²SCAN+rVV10 potentials and edges of a bulk crystal in our DFT code (20 atoms): 10 s on 16 vCPUs (AMD EPYC).", "HSE06 band edges of a bulk crystal in our DFT code (20 atoms): 6 s on 60 vCPUs (AMD EPYC).", "r²SCAN+rVV10 relaxation of a slab in our DFT code, 3 runs (40 to 220 atoms): 41 to 607 s each on 16 vCPUs (AMD EPYC).", "r²SCAN+rVV10 single point of a slab in our DFT code, 2 runs (180 to 220 atoms): 228 to 563 s each on 60 vCPUs (AMD EPYC, Intel Xeon).", "r²SCAN+rVV10 single point of a slab in our DFT code (40 atoms): 36 s on 16 vCPUs (AMD EPYC)."]}